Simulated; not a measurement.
{"formula": "HfTa5Mn6", "space_group": "Cmmm", "property": "Bader charges", "method": {"name": "r²SCAN, with Bader's analysis of the density", "program": "our DFT code", "known_error": "In our tests on over 100 crystals, our DFT code's and VASP's mean charges of an element differed by 0.01 e in the median, and by about 0.3 e at most, in perchlorates, where our DFT code's match a calculation with all the electrons."}, "notes": ["Sites are numbered by element in the order of the structure's list, and are given only where an element's atoms differ by 0.05 e or more.", "A Bader charge is not an oxidation state: in a salt it's usually smaller, and in an alloy it also counts how the atoms share the space.", "Our own script averages the atoms' charges, and gives any maximum of the density on a bond between two like atoms of a non-metal or metalloid to those atoms.", "Electrons between the atoms, as in an electride, count as an atom's unless the density has a maximum there.", "The values leave out spin–orbit coupling."], "values": {"mean_charges_e": {"Hf": 1.27, "Ta": 0.69, "Mn": -0.79}, "charges_of_unlike_sites_e": {"Ta1": 0.66, "Ta2": 0.65, "Ta3": 0.74, "Mn1": -0.82, "Mn2": -0.77}, "mean_basin_volumes_Å3": {"Hf": 12.9, "Ta": 14.8, "Mn": 14.1}}, "structure": {"cell": {"a": 4.323, "b": 12.968, "c": 6.122}, "sites": [["Hf", "2a", 0, 0, 0], ["Ta", "2d", 0, 0, 0.5], ["Ta", "4i", 0, 0.3325, 0], ["Ta", "4j", 0, 0.3333, 0.5], ["Mn", "4l", 0, 0.5, 0.255], ["Mn", "8n", 0, 0.1689, 0.2525]], "relaxed_in": "r²SCAN", "starting_structure": "a guess, made by putting other elements into another crystal's structure, and relaxing or resizing it with learned potentials"}, "ground_state": {"method": "r²SCAN", "program": "our DFT code", "energy_above_hull_meV_per_atom": 31, "magnetic_order": "none"}, "run_times": {"this_property": ["Our DFT code, r²SCAN single point with Bader charges (12 atoms, 540 k-points): 31 s on 16 vCPUs (Intel Xeon)."]}}